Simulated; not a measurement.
{"material": "F-43m AlSb(110) on P4₂/m PdS(100)", "family": "junctions of semiconductors and insulators", "design": {"substrate": "PdS", "film": "AlSb", "fit": 1}, "method": "One abrupt interface between two stoichiometric slabs in vacuum, at 0 K, with the film strained to the substrate. Indices are on the axes of each space group's standard setting. Each crystal was relaxed beforehand in r²SCAN+rVV10 in VASP. The learned potential PET-MAD ranked its faces and endings, and with D3 chose the arrangement, and but for magnetic metals and some other magnets set the film's thinning and inner displacements and each slab's far face, which DFT holds as they are. r²SCAN+rVV10 in our DFT code (PAW, 480 eV, dipole correction) relaxed up to 6 Å on each side of the interface, and the same atoms of each slab alone, for up to three pairs of endings. The values are those of the pair with the highest work of separation less the cost of its two cuts, which is the potential's less what the bare slabs gain in DFT. Band edges are those of the unstrained bulk crystals in HSE06, plus any spin–orbit shift from r²SCAN in VASP, lined up by the atoms' potentials in each slab's middle, and followed to the interface along any field there.", "check_against_measurements": {"summary": "The valence offsets were compared with published measurements on 103 pairs, whatever face was measured, and the conduction offsets on 40, many of them derived from measured gaps. They were 0.91 and 0.93 eV off (root mean square). Half of the valence offsets were within 0.38 eV, but 19 missed by over 1 eV, and the worst by 3.9 eV. Sorted afterwards, those with a face that is said to be made neutral by a partly filled plane, or with a warning of a field, did no better than predicting no change, and those with a gap of over 6 eV were about 1.2 eV off. The work and the dipole are unchecked. About a fifth of the library was added after this comparison: most of its magnets, ordered alloys and semimetals, every crystal of over 24 atoms, and those with Pr, Nd or a noble gas.", "properties": {"valence offset": {"bar": "missed, with a mean error in a change of 0.92 eV, against a bar of 0.35 and 1.76 for predicting no change", "least_change_taken_as_resolved": "0.95 eV"}, "conduction offset": {"bar": "missed, with a mean error in a change of 0.70 eV, against a bar of 0.35 and 1.42 for predicting no change", "least_change_taken_as_resolved": "0.95 eV"}}}, "known_limit": "Our DFT code often warns that a k-mesh, which is shifted off Γ, lacks the crystal's symmetry. For 107 bulk crystals with that warning, the HSE06 gaps were within 0.1 eV of VASP's. Its effect on the slabs is untested.", "warnings": ["Nothing tests how far the two crystals would react in time, or whether this interface could be grown. Other faces, endings or oxygen contents can give very different values."], "caution": "Some of these results are doubtful; see the notes after them.", "substrate": {"formula": "PdS", "space_group": "P4_2/m", "lattice_lengths_A": [6.448, 6.448, 6.615], "face": "(100)", "cells_in_the_ending": 2, "outer_planes_before_relaxing": "Pd₃, S₄ at 1.2 Å, Pd₂ at 1.6 Å, S₄ at 2.0 Å", "on_the_relaxed_bare_face": "each element's outermost atom lies at a depth of 0.0 Å for Pd and 0.1 Å for S", "hse06_gap_eV": 0.88, "r2scan_rvv10_gap_without_spin_orbit_coupling_eV": 0.17, "spin_orbit_coupling_included": true, "bare_ionisation_energy_eV": 6.18, "bare_electron_affinity_eV": 5.3}, "film": {"formula": "AlSb", "space_group": "F-43m", "lattice_lengths_A": [6.165, 6.165, 6.165], "face": "(110)", "cells_in_the_ending": 1, "outer_planes_before_relaxing": "AlSb, AlSb at 2.2 Å", "on_the_relaxed_bare_face": "each element's outermost atom lies at a depth of 0.0 Å for Sb and 0.8 Å for Al", "note": "The lattice lengths are the unstrained crystal's, and the bare levels the strained film's.", "hse06_gap_eV": 1.55, "r2scan_rvv10_gap_without_spin_orbit_coupling_eV": 1.45, "spin_orbit_coupling_included": true, "bare_ionisation_energy_eV": 5.21, "bare_electron_affinity_eV": 3.65}, "fit": "3 cells of AlSb(110) on 2 of PdS(100), with [001] along [010], in 85.3 Å² and 194 atoms; the film is strained by +4.6% and +1.2% in the plane and −2.0% along its normal", "values": {"valence_offset_eV": 0.29, "conduction_offset_eV": 0.96, "work_of_separation_J_per_m2": 1.59, "shortest_distance_across_A": 2.26, "interface_dipole_eV": -0.69, "alignment": "staggered (type II), with the lower conduction edge in PdS and the higher valence edge in AlSb"}, "standard_errors": {}, "definitions": {"valence_offset_eV": "The film's valence edge less the substrate's.", "conduction_offset_eV": "The film's conduction edge less the substrate's.", "work_of_separation_J_per_m2": "The energy to part the interface into two relaxed slabs, with the film still strained.", "shortest_distance_across_A": "The shortest distance between an atom of the substrate and one of the film.", "interface_dipole_eV": "How far joining raises the film's levels against the substrate's, from where a common vacuum level puts them."}, "search": ["the learned potential PET-MAD, with D3's dispersion, relaxed 32 placings, and has a work of separation of 1.61 J/m² for this one", "PdS(100) is made neutral by a partly filled outer plane, and ends, before relaxing and in 2 cells of its face, in Pd₃, S₄ at 1.2 Å, Pd₂ at 1.6 Å, S₄ at 2.0 Å", "AlSb ends, before relaxing and in one cell of its face, in AlSb, AlSb at 2.2 Å"], "other_endings": [], "bonding": "shortest distance across 2.26 Å (Al–S, the film's atom first); contacts within 1.17 times their covalent radii and 0.7 Å of both atoms' shortest: Al–S 7.0 per nm² at 2.26–2.39 Å, Al–Pd 5.9 per nm² at 2.35–2.84 Å, Sb–Pd 10.5 per nm² at 2.58–2.92 Å, Sb–S 1.2 per nm² at 2.60 Å", "structure": {"cell_A": [[6.448, 0.0, 0.0], [0.0, 13.231, 0.0], [0.0, 0.0, 60.48]], "symbols": "Pd Pd Pd S S S S Pd Pd S S S S Pd Pd Pd Pd Pd Pd S S S S Pd Pd S S S S Pd Pd Pd Pd Pd Pd S S S S Pd Pd S S S S Pd Pd Pd Pd Pd Pd S S S S Pd Pd S S S S Pd Pd Pd Pd Pd Pd S S S S Pd Pd S S S S Pd Pd Pd Pd Pd Pd S S S S Pd Pd S S S S Pd Pd Pd Pd Pd Pd S S S S Pd Pd S S S S Pd Pd Pd Pd Pd Pd S S S S Pd Pd S S S S Pd Pd Pd Al Sb Al Sb Al Sb Al Sb Al Sb Al Sb Al Sb Al Sb Al Sb Al Sb Al Sb Al Sb Al Sb Al Sb Al Sb Al Sb Al Sb Al Sb Al Sb Al Sb Al Sb Al Sb Al Sb Al Sb Al Sb Al Sb Al Sb Al Sb Al Sb Al Sb Al Sb Al Sb Al Sb", "substrate_atoms": 128, "positions_from_the_learned_potential_A": [[0.59, 9.93, 6.99], [0.44, 0.19, 6.85], [0.43, 6.42, 6.85], [5.37, 8.33, 6.97], [5.37, 11.52, 6.97], [5.46, 2.21, 7.04], [5.45, 4.41, 7.04], [3.52, 9.92, 7.24], [3.39, 3.31, 7.37], [2.0, 8.11, 7.65], [2.0, 11.74, 7.66], [2.0, 1.58, 7.86], [2.0, 5.04, 7.87], [3.27, 0.01, 9.02], [0.02, 11.62, 9.13], [0.02, 8.23, 9.12], [3.26, 6.61, 9.02], [0.04, 4.79, 9.15], [0.04, 1.83, 9.14], [4.46, 11.73, 10.31], [4.46, 8.12, 10.31], [4.45, 5.1, 10.32], [4.45, 1.52, 10.32], [3.03, 9.92, 10.72], [3.02, 3.31, 10.77], [1.26, 11.44, 11.08], [1.26, 8.41, 11.08], [1.26, 4.83, 11.11], [1.26, 1.79, 11.11], [4.79, 0.0, 12.1], [4.79, 6.62, 12.1], [0.0, 9.92, 12.31], [0.0, 3.31, 12.31], [1.66, 0.0, 12.51], [1.66, 6.62, 12.51], [5.2, 8.41, 13.55], [5.2, 11.44, 13.55], [5.2, 1.79, 13.55], [5.2, 4.82, 13.55], [3.43, 9.92, 13.87], [3.43, 3.31, 13.87], [1.98, 8.13, 14.28], [1.98, 11.72, 14.28], [1.98, 1.52, 14.28], [1.98, 5.1, 14.28], [3.22, 0.0, 15.53], [0.0, 11.58, 15.53], [0.0, 8.27, 15.53], [3.22, 6.62, 15.53], [0.0, 4.96, 15.53], [0.0, 1.65, 15.53], [4.46, 11.72, 16.78], [4.46, 8.13, 16.78], [4.46, 5.1, 16.78], [4.46, 1.52, 16.78], [3.02, 9.92, 17.19], [3.02, 3.31, 17.19], [1.25, 11.44, 17.51], [1.25, 8.41, 17.51], [1.25, 4.82, 17.51], [1.25, 1.79, 17.51], [4.79, 0.0, 18.55], [4.79, 6.62, 18.55], [0.0, 9.92, 18.75], [0.0, 3.31, 18.75], [1.66, 0.0, 18.96], [1.66, 6.62, 18.96], [5.2, 8.41, 20.0], [5.2, 11.44, 20.0], [5.2, 1.79, 20.0], [5.2, 4.82, 20.0], [3.43, 9.92, 20.32], [3.43, 3.31, 20.32], [1.98, 8.13, 20.73], [1.98, 11.72, 20.73], [1.98, 1.52, 20.73], [1.98, 5.1, 20.73], [3.22, 0.0, 21.98], [0.0, 11.58, 21.98], [0.0, 8.27, 21.98], [3.22, 6.62, 21.98], [0.0, 4.96, 21.98], [0.0, 1.65, 21.98], [4.46, 11.72, 23.23], [4.46, 8.13, 23.23], [4.46, 5.1, 23.23], [4.46, 1.52, 23.23], [3.02, 9.92, 23.64], [3.02, 3.31, 23.64], [1.25, 11.44, 23.96], [1.25, 8.41, 23.96], [1.25, 4.82, 23.96], [1.25, 1.79, 23.96], [4.79, 0.0, 25.0], [4.79, 6.62, 25.0], [0.0, 9.92, 25.2], [0.0, 3.31, 25.2], [1.66, 0.0, 25.4], [1.66, 6.62, 25.4], [5.22, 8.4, 26.49], [5.18, 11.42, 26.44], [5.18, 1.8, 26.39], [5.19, 4.82, 26.38], [3.42, 9.9, 26.8], [3.41, 3.32, 26.71], [1.99, 8.1, 27.26], [1.89, 11.65, 27.18], [1.91, 1.56, 27.13], [2.04, 5.14, 27.16], [3.07, 0.0, 28.36], [6.35, 11.47, 28.46], [6.44, 8.28, 28.54], [3.26, 6.61, 28.52], [0.02, 4.93, 28.31], [6.38, 1.77, 28.36], [4.31, 11.68, 29.52], [4.41, 8.21, 29.75], [4.5, 4.92, 29.58], [4.35, 1.61, 29.41], [2.88, 9.98, 30.25], [2.9, 3.28, 30.05], [0.98, 11.37, 30.66], [1.25, 8.31, 30.62], [1.27, 5.01, 30.33], [1.11, 1.77, 30.44], [4.41, 0.13, 31.19], [2.2, 6.53, 32.03], [0.39, 2.86, 32.6], [5.36, 4.95, 52.86], [4.1, 7.16, 53.63], [2.63, 7.16, 51.39], [1.05, 4.95, 51.3], [5.81, 4.94, 49.18], [4.22, 7.15, 49.19], [2.59, 7.14, 47.05], [1.01, 4.93, 47.05], [5.82, 4.93, 44.91], [4.23, 7.14, 44.91], [2.59, 7.14, 42.78], [1.01, 4.93, 42.78], [5.82, 4.93, 40.64], [4.23, 7.14, 40.64], [2.59, 7.14, 38.5], [1.01, 4.93, 38.5], [5.83, 4.94, 36.35], [4.23, 7.12, 36.35], [2.62, 7.27, 34.25], [0.97, 4.99, 34.17], [5.8, 4.86, 31.54], [4.74, 7.29, 32.14], [5.36, 9.36, 52.86], [4.1, 11.57, 53.63], [2.63, 11.57, 51.39], [1.05, 9.36, 51.3], [5.81, 9.35, 49.18], [4.22, 11.56, 49.19], [2.59, 11.55, 47.05], [1.01, 9.34, 47.05], [5.82, 9.34, 44.91], [4.23, 11.55, 44.91], [2.59, 11.55, 42.78], [1.01, 9.34, 42.78], [5.82, 9.34, 40.64], [4.23, 11.55, 40.64], [2.59, 11.55, 38.5], [1.01, 9.34, 38.5], [5.78, 9.32, 36.44], [4.31, 11.56, 36.47], [2.57, 11.52, 34.48], [1.03, 9.4, 34.42], [6.43, 9.63, 32.0], [4.21, 11.13, 32.45], [5.36, 0.54, 52.86], [4.1, 2.75, 53.63], [2.63, 2.75, 51.39], [1.05, 0.54, 51.3], [5.81, 0.53, 49.18], [4.22, 2.74, 49.19], [2.59, 2.73, 47.05], [1.01, 0.52, 47.05], [5.82, 0.52, 44.91], [4.23, 2.73, 44.91], [2.59, 2.73, 42.78], [1.01, 0.52, 42.78], [5.82, 0.52, 40.64], [4.23, 2.73, 40.64], [2.59, 2.73, 38.5], [1.01, 0.52, 38.5], [5.81, 0.54, 36.39], [4.25, 2.74, 36.35], [2.47, 2.76, 34.32], [1.04, 0.47, 34.28], [0.33, 0.1, 31.73], [4.25, 2.5, 32.36]], "relaxed_positions_A": [[0.59, 9.93, 6.99], [0.44, 0.19, 6.85], [0.43, 6.42, 6.85], [5.37, 8.33, 6.97], [5.37, 11.52, 6.97], [5.46, 2.21, 7.04], [5.45, 4.41, 7.04], [3.52, 9.92, 7.24], [3.39, 3.31, 7.37], [2.0, 8.11, 7.65], [2.0, 11.74, 7.66], [2.0, 1.58, 7.86], [2.0, 5.04, 7.87], [3.27, 0.01, 9.02], [0.02, 11.62, 9.13], [0.02, 8.23, 9.12], [3.26, 6.61, 9.02], [0.04, 4.79, 9.15], [0.04, 1.83, 9.14], [4.46, 11.73, 10.31], [4.46, 8.12, 10.31], [4.45, 5.1, 10.32], [4.45, 1.52, 10.32], [3.03, 9.92, 10.72], [3.02, 3.31, 10.77], [1.26, 11.44, 11.08], [1.26, 8.41, 11.08], [1.26, 4.83, 11.11], [1.26, 1.79, 11.11], [4.79, 0.0, 12.1], [4.79, 6.62, 12.1], [0.0, 9.92, 12.31], [0.0, 3.31, 12.31], [1.66, 0.0, 12.51], [1.66, 6.62, 12.51], [5.2, 8.41, 13.55], [5.2, 11.44, 13.55], [5.2, 1.79, 13.55], [5.2, 4.82, 13.55], [3.43, 9.92, 13.87], [3.43, 3.31, 13.87], [1.98, 8.13, 14.28], [1.98, 11.72, 14.28], [1.98, 1.52, 14.28], [1.98, 5.1, 14.28], [3.22, 0.0, 15.53], [0.0, 11.58, 15.53], [0.0, 8.27, 15.53], [3.22, 6.62, 15.53], [0.0, 4.96, 15.53], [0.0, 1.65, 15.53], [4.46, 11.72, 16.78], [4.46, 8.13, 16.78], [4.46, 5.1, 16.78], [4.46, 1.52, 16.78], [3.02, 9.92, 17.19], [3.02, 3.31, 17.19], [1.25, 11.44, 17.51], [1.25, 8.41, 17.51], [1.25, 4.82, 17.51], [1.25, 1.79, 17.51], [4.79, 0.0, 18.55], [4.79, 6.62, 18.55], [0.0, 9.92, 18.75], [0.0, 3.31, 18.75], [1.66, 0.0, 18.96], [1.66, 6.62, 18.96], [5.2, 8.41, 20.0], [5.2, 11.44, 20.0], [5.2, 1.79, 20.0], [5.2, 4.82, 20.0], [3.43, 9.92, 20.32], [3.43, 3.31, 20.32], [1.98, 8.13, 20.73], [1.98, 11.72, 20.73], [1.98, 1.52, 20.73], [1.98, 5.1, 20.73], [3.22, 0.0, 21.98], [0.0, 11.58, 21.98], [0.0, 8.27, 21.98], [3.22, 6.62, 21.98], [0.0, 4.96, 21.98], [0.0, 1.65, 21.98], [4.46, 11.72, 23.23], [4.46, 8.13, 23.23], [4.46, 5.1, 23.23], [4.46, 1.52, 23.23], [3.02, 9.92, 23.64], [3.02, 3.31, 23.64], [1.25, 11.44, 23.96], [1.25, 8.41, 23.96], [1.25, 4.82, 23.96], [1.25, 1.79, 23.96], [4.79, 0.0, 25.0], [4.79, 6.62, 25.0], [0.0, 9.92, 25.2], [0.0, 3.31, 25.2], [1.66, 0.0, 25.4], [1.66, 6.62, 25.4], [5.22, 8.39, 26.5], [5.18, 11.43, 26.44], [5.18, 1.8, 26.39], [5.19, 4.82, 26.4], [3.42, 9.9, 26.8], [3.42, 3.32, 26.7], [1.99, 8.1, 27.27], [1.89, 11.65, 27.19], [1.93, 1.56, 27.12], [2.04, 5.13, 27.17], [3.07, 0.0, 28.38], [6.34, 11.49, 28.46], [6.44, 8.3, 28.56], [3.26, 6.6, 28.53], [0.02, 4.89, 28.34], [6.4, 1.75, 28.36], [4.3, 11.68, 29.56], [4.41, 8.2, 29.78], [4.5, 4.91, 29.61], [4.36, 1.62, 29.41], [2.88, 9.97, 30.27], [2.89, 3.27, 30.09], [0.97, 11.38, 30.66], [1.25, 8.3, 30.62], [1.25, 4.99, 30.36], [1.16, 1.7, 30.43], [4.39, 0.16, 31.23], [2.28, 6.5, 32.06], [0.45, 2.8, 32.66], [5.33, 4.98, 52.92], [4.07, 7.19, 53.69], [2.6, 7.18, 51.44], [1.02, 4.98, 51.36], [5.78, 4.97, 49.24], [4.19, 7.18, 49.25], [2.56, 7.17, 47.11], [0.98, 4.96, 47.11], [5.79, 4.96, 44.97], [4.2, 7.16, 44.97], [2.56, 7.17, 42.83], [0.98, 4.96, 42.83], [5.79, 4.96, 40.69], [4.2, 7.16, 40.7], [2.56, 7.17, 38.56], [0.98, 4.96, 38.56], [5.81, 4.96, 36.38], [4.21, 7.14, 36.41], [2.62, 7.26, 34.26], [0.92, 5.03, 34.18], [5.79, 4.84, 31.62], [4.77, 7.3, 32.2], [5.33, 9.39, 52.92], [4.07, 11.6, 53.69], [2.6, 11.59, 51.44], [1.02, 9.39, 51.36], [5.78, 9.38, 49.24], [4.19, 11.59, 49.25], [2.56, 11.58, 47.11], [0.98, 9.37, 47.11], [5.79, 9.37, 44.97], [4.2, 11.58, 44.97], [2.56, 11.58, 42.83], [0.98, 9.37, 42.83], [5.79, 9.37, 40.69], [4.2, 11.58, 40.7], [2.56, 11.58, 38.56], [0.98, 9.37, 38.56], [5.77, 9.33, 36.46], [4.29, 11.57, 36.53], [2.57, 11.53, 34.52], [1.03, 9.41, 34.43], [6.45, 9.64, 31.99], [4.28, 11.17, 32.54], [5.33, 0.57, 52.92], [4.07, 2.78, 53.69], [2.6, 2.77, 51.44], [1.02, 0.57, 51.36], [5.78, 0.56, 49.24], [4.19, 2.76, 49.25], [2.56, 2.76, 47.11], [0.98, 0.55, 47.11], [5.79, 0.55, 44.97], [4.2, 2.75, 44.97], [2.56, 2.76, 42.83], [0.98, 0.55, 42.83], [5.79, 0.55, 40.69], [4.2, 2.75, 40.7], [2.56, 2.76, 38.56], [0.98, 0.55, 38.56], [5.77, 0.57, 36.42], [4.2, 2.77, 36.4], [2.44, 2.8, 34.34], [1.02, 0.48, 34.34], [0.29, 0.1, 31.77], [4.27, 2.51, 32.43]], "largest_force_eV_per_A": 0.038}, "notes_on_the_results": {"warnings": ["PdS's bare levels, and so the dipole, are those of its partly filled plane, and may be far from a real surface's. So may the line-up, where the crystals hardly bond.", "The joined cell has next to no gap in r²SCAN, so the offsets depend on how the states there are filled.", "The joined cell has rearranged, moving an atom of Pd in PdS by 2.6 Å, and another search could end elsewhere.", "The crystals have begun to react or mix, and the values include that. These atoms have lost at least half of their shortest bonds to their own crystal, and are bonded to the other: 1 Pd of PdS (from S to Al).", "Alone, the slab of PdS has rearranged, moving an atom of Pd by 1.5 Å. Its bare levels are that slab's, and the work is measured against it."]}, "run_times": ["structure search with the learned potential PET-MAD and D3 (194 atoms): 729 s on 16 vCPUs (AMD EPYC).", "r²SCAN+rVV10 potentials and edges of a bulk crystal in our DFT code, 2 runs (2 to 16 atoms): 8 s each on 16 vCPUs (AMD EPYC, Intel Xeon).", "HSE06 band edges of a bulk crystal in our DFT code, 2 runs (2 to 16 atoms): 10 to 15 s each on 16 vCPUs (AMD EPYC).", "r²SCAN+rVV10 relaxation of a slab in our DFT code, 3 runs (66 to 194 atoms): 64 to 1,389 s each on 16 vCPUs (AMD EPYC).", "r²SCAN+rVV10 single point of a slab in our DFT code, 3 runs (66 to 194 atoms): 28 to 351 s each on 16 vCPUs (AMD EPYC, Intel Xeon)."]}